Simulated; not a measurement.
{"formula": "La4SnAs2", "space_group": "I-42d", "property": "magnetic ground state among collinear orders", "method": {"name": "r²SCAN+rVV10", "program": "dft", "known_error": "On metals with no moment on V to Ni or in an f shell in our tests, it told rightly whether a magnet has a net moment or is an antiferromagnet in 4 of 7, gave moments to 7 of 18 that have no magnetic order, and made weak magnets' moments several times too large. Its competing phases and elements may have used any of our builds. Put on one zero, their energies agreed within 0.13 meV per atom in nine of ten, but about one magnetic run in fifty ended in another state."}, "notes": ["The moments are spins alone, and a site's is that within a sphere whose radius is about 0.4 of its atom's shortest bond.", "The values with spin–orbit coupling rest on a further run, with no atom moved and the spins started along c. All the others leave it out.", "The polarisation is averaged over about 0.1 eV."], "caution": "Some of these results are doubtful; see the notes after them.", "values": {"magnetic_order": "ferromagnetic", "kind_of_order_is_decided_in_this_method": false, "net_moment_μB_per_formula_unit": 0.56, "magnetisation_T": 0.031, "site_moments_μB": {"La": 0.05}, "spin_polarisation_at_fermi_level_percent": 2, "with_spin_orbit": {"net_spin_moment_μB_per_formula_unit": 0.71}, "without_it_on_the_same_k_points": {"net_spin_moment_μB_per_formula_unit": 0.71}}, "structure": {"cell": {"a": 9.456, "c": 9.307}, "sites": [["La", "16e", 0.0629, 0.1727, 0.3148], ["Sn", "4a", 0, 0, 0], ["As", "8d", 0.3665, 0.25, 0.125]], "relaxed_in": "r²SCAN+rVV10", "starting_structure": "a guess, made by putting other elements into another crystal's structure, and relaxing or resizing it with learned potentials"}, "ground_state": {"method": "r²SCAN+rVV10", "program": "dft", "energy_above_hull_meV_per_atom": 50}, "notes_on_the_results": {"notes": ["The magnetic order is undecided, since a rougher run with opposed spins, which are slight within the atomic spheres, ended near or below parallel spins and wasn't followed up. The values are for the lowest of the other states. DFT often gives a metal weak moments that the real one lacks, so this one's may not be real.", "No state is clearly lower than this one, of those found from seven collinear starts. One rougher run, whose opposed spins are slight within the atomic spheres, ended 0.3 meV per La below parallel spins, and isn't counted among the other states."]}}